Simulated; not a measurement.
{"series": "Ordered monolayers: R–PO(OH)₂ → RPO₃* + H₂; bare Pt(111); 5.00 molecules per nm²", "what_changes": "the tail", "about": "These values are gathered from the members' own records, and the series may have further members that aren't given here. A pair of members is compared in the methods that have both. The methods disagree on it if two put it in opposite orders, each by more than any stated margin, and it's otherwise too close to tell if one is within that margin. Signs are counted likewise. A percentage is null where the mean size is within the margin. Agreement between methods doesn't show that they're right.", "quantities": [{"quantity": "the energy of the equation, per molecule, in eV", "methods_and_checks": ["Plane-wave PAW DFT in VASP 6.6.1, at 0 K with no vibrations. rev-vdW-DF2 relaxed the structures, and r²SCAN+rVV10, optB88-vdW and BEEF-vdW are single points on those. These calculations missed our marks against measured monolayers, as their changes of work function are off by 69 to 87%, mostly too negative, and their energies are unchecked. A second, harder search of 55 random layers found a packing over 0.1 eV lower for 3 of them, by up to 0.3 eV (16%). It moved their changes of work function, which depend strongly on the packing, by about 0.14 eV (12%) on average, and by up to 1.6 eV."], "members": [{"member": "R = butyl", "rev-vdW-DF2": -0.07, "r²SCAN+rVV10": -0.3, "optB88-vdW": -0.26, "BEEF-vdW": 0.62}, {"member": "R = phenyl", "rev-vdW-DF2": -0.22, "r²SCAN+rVV10": -0.47, "optB88-vdW": -0.43, "BEEF-vdW": 0.54}, {"member": "R = octyl", "rev-vdW-DF2": -0.38, "r²SCAN+rVV10": -0.63, "optB88-vdW": -0.72, "BEEF-vdW": 0.43}, {"member": "R = dodecyl", "rev-vdW-DF2": -0.7, "r²SCAN+rVV10": -0.96, "optB88-vdW": -1.18, "BEEF-vdW": 0.23}, {"member": "R = octadecyl", "rev-vdW-DF2": -1.18, "r²SCAN+rVV10": -1.44, "optB88-vdW": -1.88, "BEEF-vdW": -0.13}], "agreement": {"margin": 0.1, "all methods": {"on_each_member's_sign": {"agree": 1, "disagree": 4}, "on_each_pair's_order": {"agree": 9, "disagree": 0, "too_close_to_tell": 1}}, "r²SCAN+rVV10 against rev-vdW-DF2": {"on_each_member's_sign": {"agree": 4, "disagree": 0, "too_close_to_tell": 1}, "on_each_pair's_order": {"agree": 10, "disagree": 0}, "mean_difference": -0.25, "mean_absolute_difference_as_percent_of_the_mean_size": 49.0, "mean_absolute_difference_in_changes_between_members_as_percent_of_their_mean_size": 2.6}, "optB88-vdW against rev-vdW-DF2": {"on_each_member's_sign": {"agree": 4, "disagree": 0, "too_close_to_tell": 1}, "on_each_pair's_order": {"agree": 10, "disagree": 0}, "mean_difference": -0.384, "mean_absolute_difference_as_percent_of_the_mean_size": 75.3, "mean_absolute_difference_in_changes_between_members_as_percent_of_their_mean_size": 47.8}, "BEEF-vdW against rev-vdW-DF2": {"on_each_member's_sign": {"agree": 1, "disagree": 3, "too_close_to_tell": 1}, "on_each_pair's_order": {"agree": 9, "disagree": 0, "too_close_to_tell": 1}, "mean_difference": 0.848, "mean_absolute_difference_as_percent_of_the_mean_size": 166.3, "mean_absolute_difference_in_changes_between_members_as_percent_of_their_mean_size": 33.0}}}, {"quantity": "the change of work function, in eV", "methods_and_checks": ["Plane-wave PAW DFT in VASP 6.6.1, at 0 K with no vibrations. rev-vdW-DF2 relaxed the structures, and r²SCAN+rVV10, optB88-vdW and BEEF-vdW are single points on those. These calculations missed our marks against measured monolayers, as their changes of work function are off by 69 to 87%, mostly too negative, and their energies are unchecked. A second, harder search of 55 random layers found a packing over 0.1 eV lower for 3 of them, by up to 0.3 eV (16%). It moved their changes of work function, which depend strongly on the packing, by about 0.14 eV (12%) on average, and by up to 1.6 eV."], "members": [{"member": "R = butyl", "rev-vdW-DF2": -1.79, "r²SCAN+rVV10": -1.66, "optB88-vdW": -1.7, "BEEF-vdW": -1.56}, {"member": "R = phenyl", "rev-vdW-DF2": -1.93, "r²SCAN+rVV10": -1.82, "optB88-vdW": -1.86, "BEEF-vdW": -1.71}, {"member": "R = octyl", "rev-vdW-DF2": -1.78, "r²SCAN+rVV10": -1.64, "optB88-vdW": -1.7, "BEEF-vdW": -1.53}, {"member": "R = dodecyl", "rev-vdW-DF2": -1.78, "r²SCAN+rVV10": -1.64, "optB88-vdW": -1.7, "BEEF-vdW": -1.54}, {"member": "R = octadecyl", "rev-vdW-DF2": -1.78, "r²SCAN+rVV10": -1.65, "optB88-vdW": -1.68, "BEEF-vdW": -1.53}], "agreement": {"margin": 0.3, "all methods": {"on_each_member's_sign": {"agree": 5, "disagree": 0}, "on_each_pair's_order": {"agree": 0, "disagree": 0, "too_close_to_tell": 10}}, "r²SCAN+rVV10 against rev-vdW-DF2": {"on_each_member's_sign": {"agree": 5, "disagree": 0}, "on_each_pair's_order": {"agree": 0, "disagree": 0, "too_close_to_tell": 10}, "mean_difference": 0.13, "mean_absolute_difference_as_percent_of_the_mean_size": 7.2, "mean_absolute_difference_in_changes_between_members_as_percent_of_their_mean_size": null}, "optB88-vdW against rev-vdW-DF2": {"on_each_member's_sign": {"agree": 5, "disagree": 0}, "on_each_pair's_order": {"agree": 0, "disagree": 0, "too_close_to_tell": 10}, "mean_difference": 0.084, "mean_absolute_difference_as_percent_of_the_mean_size": 4.6, "mean_absolute_difference_in_changes_between_members_as_percent_of_their_mean_size": null}, "BEEF-vdW against rev-vdW-DF2": {"on_each_member's_sign": {"agree": 5, "disagree": 0}, "on_each_pair's_order": {"agree": 0, "disagree": 0, "too_close_to_tell": 10}, "mean_difference": 0.238, "mean_absolute_difference_as_percent_of_the_mean_size": 13.1, "mean_absolute_difference_in_changes_between_members_as_percent_of_their_mean_size": null}}}]}